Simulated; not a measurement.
{"formula": "GdYS3", "space_group": "Pnma", "property": "Bader charges", "method": {"name": "r²SCAN, with Bader's analysis of the density", "program": "our DFT code", "known_error": "In our tests on over 100 crystals, our DFT code's and VASP's mean charges of an element differed by 0.01 e in the median, and by about 0.3 e at most, in perchlorates, where our DFT code's match a calculation with all the electrons."}, "notes": ["A Bader charge is not an oxidation state: in a salt it's usually smaller, and in an alloy it also counts how the atoms share the space.", "Our own script averages the atoms' charges, and gives any maximum of the density on a bond between two like atoms of a non-metal or metalloid to those atoms.", "The remaining notes are on the crystal's structure and ground state.", "The gap in r²SCAN is typically 20 to 30% too narrow, by our tests.", "r²SCAN can choose the wrong magnetic order, or give one to a crystal that really has none."], "caution": "The crystal's structure or ground state is in some doubt; see the notes after the results.", "values": {"mean_charges_e": {"Gd": 1.94, "Y": 2.02, "S": -1.32}, "mean_basin_volumes_Å3": {"Gd": 16.3, "Y": 14.3, "S": 26.4}}, "structure": {"cell": {"a": 7.345, "b": 3.92, "c": 15.244}, "sites": [["Gd", "4c", 0.1419, 0.25, 0.2038], ["Y", "4c", 0.2671, 0.25, 0.9572], ["S", "4c", 0.0113, 0.25, 0.3932], ["S", "4c", 0.1505, 0.25, 0.7822], ["S", "4c", 0.3756, 0.25, 0.5663]], "relaxed_in": "r²SCAN", "starting_structure": "a guess, made by putting other elements into another crystal's structure, and relaxing or resizing it with learned potentials"}, "ground_state": {"method": "r²SCAN", "program": "our DFT code", "energy_above_hull_meV_per_atom": 5, "magnetic_order": "antiferromagnetic"}, "notes_on_the_results": {"notes": ["The remaining notes are on the crystal's structure and ground state.", "Only estimates put some other structures of this formula higher, so one may still be lower. They rest partly on a stored DFT result in our DFT code's r²SCAN+rVV10, shifted by a fit to the scale of our DFT code's r²SCAN, and partly on a structure that a learned potential relaxed, and DFT didn't."]}, "run_times": {"this_property": ["Our DFT code, r²SCAN single point with Bader charges (20 atoms, 100 k-points, spin-polarised): 51 s on 16 vCPUs (AMD EPYC)."]}}